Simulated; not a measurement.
{"property": "how strain changes a point defect's energies", "host": "hexagonal La2O3", "formula": "La2O3", "defect": "Al on a site of La paired with a vacancy of La", "symbol": "Al_La–v_La", "method": "Plane-wave PAW DFT, in a supercell of 120 sites with one k-point away from Γ, Gaussian smearing of 0.01 eV and no symmetry, at 0 K and without vibrations, dispersion or spin–orbit coupling. Each charge starts from its own lowest site, structure and spin, which a search of many sites, rebonded shapes and random moves had found in r²SCAN and HSE06, without strain and with an older build. HSE06 relaxed the atoms to 0.005 eV/Å without strain, and to 0.01 at each strain of the series. DD-r²SCAN and r²SCAN each moved the atoms again, without strain. Each method has its own lattice and elastic constants, and its cutoff's middle is 510 eV in HSE06, 570 eV in DD-r²SCAN and 570 eV in r²SCAN. DD-r²SCAN is a dielectric-dependent global hybrid on r²SCAN, whose 22.5% of exact exchange is the inverse of r²SCAN's optical permittivity. Each relaxed cell was searched for lower electronic states. A strained one starts from the unstrained structure and magnetic order, so another form may come lower under strain. Dipoles come from the stress less the perfect supercell's, averaged over the defect's own symmetry. Charged formation energies have Kumagai and Oba's correction, with r²SCAN's static permittivity and its slope in the strain. Their dipoles take the band edge's own slope, in place of the program's estimated offset.", "known_error": "Against measurements, and as a share of their mean size, HSE06 missed the volumes of 12 dopants in Si, Ge, GaAs and diamond by 20% on average, the pressure shifts of 16 levels in Si, Ge, GaAs and InP by 19%, and the traceless dipoles of 6 defects in Si and diamond by 26%, with every clear sign right. Most of those levels' shifts are largely the band's own. No other host was checked, and so no oxide or nitride.", "definitions": "Strain and stress are positive in tension. The conventional cell's a lies along x and its b in the plane of x and y, and tensors are listed as xx, yy, zz, yz, xz and xy. The elastic dipole is minus the formation energy's slope in the strain, with the atoms' chemical potentials fixed. The relaxation volume is that energy's slope in the pressure, where 1 Å³ is 6.24 meV/GPa. It's the crystal's change of volume at a fixed number of sites. An atom's listed neighbours are only its nearest, and may leave out bonds that are over about a tenth longer. So these volumes and the series leave out the new site that a vacancy's atom may take elsewhere, which its formation volume and enthalpy would include. A charged defect's values depend on where its electrons go, and have the Fermi level tied to the valence band's top unless they name the conduction band. Where a strain splits either edge, dipoles and slopes take its mean, while the series takes the highest valence state and the lowest conduction one. In this host two valleys of the valence band's top are nearly level, so its slope is a blend of theirs. Under biaxial strain the crystal is a film on the named plane with a free face, and under uniaxial stress a bar along the named direction with free sides, both by linear elasticity. Slopes are for the printed orientation under each equivalent plane or direction. The series takes at each sign the one that lowers the energy most, as if the defect could turn. The values hold only for the printed form and its copies under the host's symmetry. Any form on an unlike site or along an unlike bond wasn't strained, though it can lie close in energy and have slopes of the other sign.", "notes": ["By the search it can also take the charge -1 and 0, at which it wasn't strained.", "In HSE06 the correction for the charge's images gives +4 Å³ of the relaxation volume of the charge -3, which is less sure for that.", "In HSE06 the relaxation volume of the charge -3 is -1.3 Å³ by the energies at the two pressures, against 0.4 by the stress, so it's unsure or changes quickly with the volume."], "host_crystal": {"space_group": "P-3m1", "a_b_c_Å": {"HSE06": [3.919, 3.919, 6.139], "DD-r²SCAN": [3.923, 3.923, 6.111], "r²SCAN": [3.935, 3.935, 6.127]}, "volume_per_atom_Å3": {"HSE06": 16.33, "DD-r²SCAN": 16.29, "r²SCAN": 16.43}, "bulk_modulus_GPa": {"HSE06": 117, "DD-r²SCAN": 121, "r²SCAN": 116}, "elastic_constants_in_HSE06_GPa": {"C11": 215, "C12": 127, "C13": 83, "C14": 35, "C24": -35, "C33": 138, "C44": 63, "C56": 35, "C66": 44}, "band_gap_eV": {"HSE06": 5.28, "DD-r²SCAN": 6.05, "r²SCAN": 4.23}, "gap_under_pressure_meV_per_GPa": {"HSE06": 5.2, "DD-r²SCAN": 3.0, "r²SCAN": 1.8}, "dipole_to_add_per_unit_charge_for_the_conduction_band_in_HSE06_eV": [3.6, 3.6, -1.3, 0.0, 0.0, 0.0]}, "states": [{"charge": -3, "net_spin_μB": 0, "structure_in_HSE06": {"point_group_within_0.1_Å": "m", "in_words": "One Al has 4 O at 1.78 to 1.82 Å, and lies 0.82 Å from a site of La, which in the perfect crystal has 7 neighbours at a mean 2.53 Å. A site of La, which in the perfect crystal has 7 neighbours at a mean 2.53 Å, is empty, with 1 O at 2.26 Å, 2 O at 2.46 to 2.48 Å and 4 O at 3.00 to 3.11 Å from its middle. The host's other largest moves are O by 0.74 Å, O by 0.50 Å, O by 0.49 Å and O by 0.44 Å.", "nearest_atoms_Å": ["Al -0.94 0.55 -1.15", "O 0.49 -0.27 -1.81", "O -0.96 0.56 0.63", "O -2.52 -0.34 -1.36", "O -0.98 2.36 -1.37", "O 0.92 -2.91 0.42", "O 2.98 0.67 0.39", "O 3.21 -1.84 2.72", "O -1.28 -1.88 2.82", "O 1.03 2.10 2.76", "O 1.16 2.05 -3.68"]}, "Bader_charges_and_volumes_in_HSE06": "Al +2.54 e and 3.9 Å³; the perfect host's La +2.13 e and 18.6 Å³; the perfect host's O -1.42 e and 14.8 Å³", "elastic_dipole_eV": {"HSE06": [-5.4, -3.0, 3.0, -1.1, 1.8, 2.1], "DD-r²SCAN": [-7.7, -5.2, 0.7, -1.2, 2.1, 2.1], "r²SCAN": [-5.9, -3.6, -1.0, -1.2, 2.0, 2.0]}, "relaxation_volume_Å3": {"HSE06": 0.4, "DD-r²SCAN": -2.5, "r²SCAN": -3.3}, "relaxation_volume_with_the_Fermi_level_at_the_conduction_band_Å3": {"HSE06": -2.2, "DD-r²SCAN": -4.0, "r²SCAN": -4.1}, "slopes_of_the_formation_energy": {"meV_per_%_of_biaxial_strain": {"(0 0 1)": {"HSE06": 121, "DD-r²SCAN": 139, "r²SCAN": 82}}, "meV_per_%_of_strain_under_uniaxial_stress": {"[1 0 0], [0 1 0]": {"HSE06": 31, "DD-r²SCAN": 37, "r²SCAN": 25}, "[1 1 0]": {"HSE06": -1, "DD-r²SCAN": 7, "r²SCAN": -3}}}}], "agreement_of_the_methods": "Each of the defect's volumes and slopes has 3 methods. Of the 4 that aren't close to zero, they differ on the sign of 1 (the volume of the charge -3), and their range is a median 44% of the largest size.", "series_in_HSE06": {"hydrostatic_pressure": {"volume_change_%": [-1.5, 0.0, 1.5], "pressure_GPa": [1.81, 0.0, -1.7], "band_gap_eV": [5.284, 5.28, 5.272], "charge_-3": {"change_in_formation_energy_meV": [-36, 0, -7], "mean_distance_from_Al_to_its_4_nearest_O_Å": [1.799, 1.802, 1.804], "mean_distance_from_an_empty_site_of_La_to_its_neighbours_Å": [2.755, 2.78, 2.805]}}, "biaxial_strain_on_(0 0 1)": {"strain_%": [-2.0, -1.0, 0.0, 1.0, 2.0], "stress_GPa": [-5.24, -2.52, 0.0, 2.3, 4.39], "volume_change_per_unit_strain": 0.79, "band_gap_eV": [5.377, 5.353, 5.28, 5.163, 5.05], "rise_of_the_valence_top_beyond_its_mean_slope_meV": [62, 15, 0, 29, 56], "charge_-3": {"change_in_formation_energy_meV": [-589, -212, 0, 4, -66], "mean_distance_from_Al_to_its_4_nearest_O_Å": [1.787, 1.795, 1.802, 1.808, 1.813], "mean_distance_from_an_empty_site_of_La_to_its_neighbours_Å": [2.745, 2.763, 2.78, 2.798, 2.814]}}, "uniaxial_stress_along_[1 0 0]_unless_another_is_named": {"strain_%": [-1.0, 0.0, 1.0], "stress_GPa": [-0.83, 0.0, 0.81], "volume_change_per_unit_strain": 0.13, "band_gap_eV": [5.257, 5.28, 5.249], "rise_of_the_valence_top_beyond_its_mean_slope_meV": [35, 0, 14], "charge_-3": {"direction": ["[1 0 0]", null, "[1 1 0]"], "change_in_formation_energy_meV": [-141, 0, -51], "mean_distance_from_Al_to_its_4_nearest_O_Å": [1.8, 1.802, 1.802], "mean_distance_from_an_empty_site_of_La_to_its_neighbours_Å": [2.777, 2.78, 2.784]}}}, "run_times": ["HSE06 relaxation and search for lower states of the perfect supercell, in the DFT code (120 atoms): 48 s on one H200.", "HSE06 relaxation and search for lower states, in the DFT code (119 atoms): 34 s on one H100.", "HSE06 relaxations and searches for lower states under strain of the perfect supercell, in the DFT code, 4 runs (120 atoms): 49 to 87 s each on one H200.", "HSE06 relaxations and searches for lower states under strain, in the DFT code (119 atoms): 194 s on one H100.", "DD-r²SCAN relaxation and search for lower states of the perfect supercell, in the DFT code (120 atoms): 39 s on one H200.", "DD-r²SCAN relaxation and search for lower states, in the DFT code (119 atoms): 42 s on one H100.", "r²SCAN relaxation and search for lower states of the perfect supercell, in the DFT code (120 atoms): 177 s on 8 vCPUs (AMD EPYC).", "r²SCAN relaxation and search for lower states, in the DFT code (119 atoms): 631 s on 8 vCPUs (Intel Xeon)."]}